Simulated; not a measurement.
{"formula": "FrH2Cl3", "space_group": "C2/c", "property": "Bader charges", "method": {"name": "r²SCAN+rVV10, with Bader's analysis of the density", "program": "our DFT code", "known_error": "In our tests on over 100 crystals, our DFT code's and VASP's mean charges of an element differed by 0.01 e in the median, and by about 0.3 e at most, in perchlorates, where our DFT code's match a calculation with all the electrons."}, "notes": ["Sites are numbered by element in the order of the structure's list, and are given only where an element's atoms differ by 0.05 e or more.", "A Bader charge is not an oxidation state: in a salt it's usually smaller, and in an alloy it also counts how the atoms share the space.", "Our own script averages the atoms' charges, and gives any maximum of the density on a bond between two like atoms of a non-metal or metalloid to those atoms.", "The values leave out spin–orbit coupling.", "The remaining notes are on the crystal's structure and ground state.", "Nearly all the compounds of Fr from which the hull is built are copies of like elements' compounds, so a missing competing phase is likelier than usual.", "The gap of a halide in r²SCAN+rVV10 is typically 25 to 35% too narrow, by our tests."], "caution": "The crystal's structure or ground state is in some doubt; see the notes after the results.", "structure": {"cell": {"a": 11.575, "b": 8.16, "c": 7.394, "beta": 123.17}, "sites": [["Fr", "4e", 0, 0.2014, 0.25], ["H", "8f", 0.127, 0.3724, 0.7603], ["Cl", "4e", 0, 0.7709, 0.25], ["Cl", "8f", 0.2082, 0.4788, 0.731]], "relaxed_in": "r²SCAN+rVV10", "starting_structure": "a guess, made by putting other elements into another crystal's structure, with its cell estimated from like compounds, by learned potentials and a fit to DFT's volumes"}, "values": {"mean_charges_e": {"Fr": 0.89, "H": 0.41, "Cl": -0.57}, "charges_of_unlike_sites_e": {"Cl1": -0.66, "Cl2": -0.52}, "mean_basin_volumes_Å3": {"Fr": 41.1, "H": 3.0, "Cl": 33.0}}, "ground_state": {"method": "r²SCAN+rVV10", "program": "our DFT code", "energy_above_hull_meV_per_atom": 0, "magnetic_order": "none"}, "notes_on_the_results": {"notes": ["The remaining notes are on the crystal's structure and ground state.", "The crystal's relaxation moved far from the starting structure."]}, "run_times": {"this_property": ["Our DFT code, r²SCAN+rVV10 single point with Bader charges (12 atoms, 144 k-points): 10 s on 16 vCPUs (Intel Xeon)."]}}